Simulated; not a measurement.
{"formula": "Cu2Cr3GeS8", "space_group": "R-3m", "property": "altermagnetism and spin splitting", "method": {"name": "r²SCAN", "program": "dft", "known_error": "Its classing of a given order agreed with a second analysis for all 137 antiferromagnets in our tests, so it is as sure as the calculated order and structure."}, "notes": ["The remaining notes are on the crystal's structure and ground state.", "Without a U, r²SCAN can turn an insulating sulfide or selenide with moments into a metal, as r²SCAN did GaV₄S₈ in our tests, though most such metals had no gap in HSE06 either.", "r²SCAN can give a metal moments that are too large, or that the real one lacks, and can choose the wrong order."], "values": {"is_altermagnet": false, "largest_spin_moment_within_a_sphere_μB": 2.68}, "structure": {"cell": {"a": 6.971, "c": 17.23}, "sites": [["Cu", "6c", 0, 0, 0.3728], ["Cr", "9d", 0.5, 0, 0.5], ["Ge", "3a", 0, 0, 0], ["S", "6c", 0, 0, 0.2417], ["S", "18h", 0.1578, 0.8422, 0.0867]], "relaxed_in": "r²SCAN", "starting_structure": "a guess, made by putting other elements into another crystal's structure, and relaxing or resizing it with learned potentials"}, "ground_state": {"method": "r²SCAN", "program": "dft", "energy_above_hull_meV_per_atom": 0, "magnetic_order": "antiferromagnetic"}, "notes_on_the_results": {"notes": ["In the calculated order, spins are parallel out to 6.04 Å, and opposed in all of the Cr–Cr pairs at 6.09 Å and in none at 6.97 Å. The real crystal's pattern can be another.", "It isn't an altermagnet, since a translation takes one spin's atoms to the other's, which makes the two spins' bands the same at every k-point. None of the orders that were searched is one."]}}